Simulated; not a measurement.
{"formula": "Ni5In3Sn2", "space_group": "Cmcm", "property": "plasma frequency and Fermi velocity", "method": {"name": "r²SCAN", "program": "The DFT code and BoltzTraP2 26.3.1", "known_error": "In our tests on 28 metals, its plasma frequencies missed the measured ones by 13% in the median and were mostly too high, most of all in the magnets Fe and FeSn, at 1.7 and 2.6 times the measured."}, "notes": ["BoltzTraP2 interpolated the bands from 816 irreducible k-points. The sums over the Fermi surface are at 300 K, without spin–orbit coupling. The plasma frequency is Drude's, unscreened. All electrons are taken to have one mean free path λ, which isn't calculated. Correlations that make electrons heavier are left out."], "structure": {"cell": {"a": 4.2, "b": 12.696, "c": 11.949}, "sites": [["Ni", "4c", 0, 0.3381, 0.25], ["Ni", "8f", 0, 0.1564, 0.1372], ["Ni", "8f", 0, 0.4781, 0.6375], ["In", "4a", 0, 0, 0], ["In", "8f", 0, 0.3322, 0.0256], ["Sn", "4c", 0, 0.7086, 0.25], ["Sn", "4c", 0, 0.9642, 0.25]], "relaxed_in": "r²SCAN", "starting_structure": "a guess, made by putting other elements into another crystal's structure, and relaxing or resizing it with learned potentials"}, "values": {"plasma_frequency_eV": 4.33, "rms_fermi_velocity_1e5_m_per_s": 5.39, "resistivity_times_mean_free_path_1e-16_ohm_m2": 14.9, "lowest_plasma_frequency_eV": 3.4, "highest_plasma_frequency_eV": 5.62, "resistivity_times_mean_free_path_along_best_axis_1e-16_ohm_m2": 9.78, "resistivity_times_mean_free_path_along_worst_axis_1e-16_ohm_m2": 23.0}, "ground_state": {"method": "r²SCAN", "program": "dft", "energy_above_hull_meV_per_atom": 39, "magnetic_order": "none"}, "notes_on_the_results": {"notes": ["The plasma frequency is 5.62 eV along a, 3.62 along b and 3.40 along c, with a root mean square of 4.33. On their own k-mesh, these sums have 0.39 states per eV and atom at the Fermi level.", "The resistivity times λ is 9.78 × 10⁻¹⁶ Ω m² along a, 18.1 along b and 23.0 along c, with a harmonic mean of 14.9."]}, "run_times": {"this_property": ["r²SCAN single point with band energies, 8 runs (20 atoms, 180 k-points): from 16 s (bands at 66 k-points) to 2.2 min (bands at 339 k-points) on 16 vCPUs, summing to 6.4 min.", "BoltzTraP2, band interpolation and Boltzmann transport, 4 runs (20 atoms, 12 bands): from 3 s (66 irreducible k-points) to 7 s (816 irreducible k-points) on 4 vCPUs (AMD EPYC), summing to 18 s.", "Together these used 1.7 vCPU-hours."]}}